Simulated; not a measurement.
{"series": "Diffusion of As along interfaces of Ru (hcp)", "what_changes": "the liner or cap", "about": "These values are gathered from the members' own records, and the series may have further members that aren't given here. A pair of members is compared in the methods that have both. The methods disagree on it if two put it in opposite orders, each by more than any stated margin, and it's otherwise too close to tell if one is within that margin. Signs are counted likewise. A percentage is null where the mean size is within the margin. Agreement between methods doesn't show that they're right.", "quantities": [{"quantity": "activation energy in the easiest direction, in eV", "methods_and_checks": ["r²SCAN forms and saddles in the DFT code, from a learned potential's search, with the other methods as single points on those structures, scaled to their own lattices. They're at 0 K, with one defect in a small periodic cell. Each activation energy counts from the lowest state in its own cell, so an interface that binds the mover can have a higher one than the crystal and still carry more. H, B, C, N and O were made to travel only as interstitials. Guests weren't tried inside the liner or cap. This sort missed its lab check, of activation energies along wires' interfaces. Differences between liners or caps were off by 0.39 eV, or 128% of their measured size. Real liners and caps are often amorphous, and ours are crystals."], "members": [{"member": "coincidence interface of Ru(0001) with Ti-terminated TiN(111)", "r²SCAN": 3.59, "PBEsol": 3.78, "RPBE": 3.35}, {"member": "coincidence interface of Ru(0001) with β-Si3N4(0001)", "r²SCAN": 3.56, "PBEsol": 3.74, "RPBE": 3.31}], "agreement": {"margin": 0.05, "all methods": {"on_each_member's_sign": {"agree": 2, "disagree": 0}, "on_each_pair's_order": {"agree": 0, "disagree": 0, "too_close_to_tell": 1}}, "PBEsol against r²SCAN": {"on_each_member's_sign": {"agree": 2, "disagree": 0}, "on_each_pair's_order": {"agree": 0, "disagree": 0, "too_close_to_tell": 1}, "mean_difference": 0.185, "mean_absolute_difference_as_percent_of_the_mean_size": 5.2, "mean_absolute_difference_in_changes_between_members_as_percent_of_their_mean_size": null}, "RPBE against r²SCAN": {"on_each_member's_sign": {"agree": 2, "disagree": 0}, "on_each_pair's_order": {"agree": 0, "disagree": 0, "too_close_to_tell": 1}, "mean_difference": -0.245, "mean_absolute_difference_as_percent_of_the_mean_size": 6.9, "mean_absolute_difference_in_changes_between_members_as_percent_of_their_mean_size": null}}}, {"quantity": "segregation energy of the lowest state, in eV (negative where it's bound)", "methods_and_checks": ["r²SCAN forms and saddles in the DFT code, from a learned potential's search, with the other methods as single points on those structures, scaled to their own lattices. They're at 0 K, with one defect in a small periodic cell. Each activation energy counts from the lowest state in its own cell, so an interface that binds the mover can have a higher one than the crystal and still carry more. H, B, C, N and O were made to travel only as interstitials. Guests weren't tried inside the liner or cap. This sort missed its lab check, of activation energies along wires' interfaces. Differences between liners or caps were off by 0.39 eV, or 128% of their measured size. Real liners and caps are often amorphous, and ours are crystals."], "members": [{"member": "coincidence interface of Ru(0001) with Ti-terminated TiN(111)", "r²SCAN": -1.07, "PBEsol": -1.09, "RPBE": -1.0}, {"member": "coincidence interface of Ru(0001) with β-Si3N4(0001)", "r²SCAN": -1.81, "PBEsol": -1.8, "RPBE": -1.69}], "agreement": {"margin": 0.05, "all methods": {"on_each_member's_sign": {"agree": 2, "disagree": 0}, "on_each_pair's_order": {"agree": 1, "disagree": 0}}, "PBEsol against r²SCAN": {"on_each_member's_sign": {"agree": 2, "disagree": 0}, "on_each_pair's_order": {"agree": 1, "disagree": 0}, "mean_difference": -0.005, "mean_absolute_difference_as_percent_of_the_mean_size": 1.0, "mean_absolute_difference_in_changes_between_members_as_percent_of_their_mean_size": 4.1}, "RPBE against r²SCAN": {"on_each_member's_sign": {"agree": 2, "disagree": 0}, "on_each_pair's_order": {"agree": 1, "disagree": 0}, "mean_difference": 0.095, "mean_absolute_difference_as_percent_of_the_mean_size": 6.6, "mean_absolute_difference_in_changes_between_members_as_percent_of_their_mean_size": 6.8}}}, {"quantity": "activation energy in the easiest direction less the perfect crystal's, in eV", "methods_and_checks": ["r²SCAN forms and saddles in the DFT code, from a learned potential's search, with the other methods as single points on those structures, scaled to their own lattices. They're at 0 K, with one defect in a small periodic cell. Each activation energy counts from the lowest state in its own cell, so an interface that binds the mover can have a higher one than the crystal and still carry more. H, B, C, N and O were made to travel only as interstitials. Guests weren't tried inside the liner or cap. This sort missed its lab check, of activation energies along wires' interfaces. Differences between liners or caps were off by 0.39 eV, or 128% of their measured size. Real liners and caps are often amorphous, and ours are crystals."], "members": [{"member": "coincidence interface of Ru(0001) with Ti-terminated TiN(111)", "r²SCAN": -0.58, "PBEsol": -0.7, "RPBE": -0.55}, {"member": "coincidence interface of Ru(0001) with β-Si3N4(0001)", "r²SCAN": -0.62, "PBEsol": -0.74, "RPBE": -0.59}], "agreement": {"margin": 0.05, "all methods": {"on_each_member's_sign": {"agree": 2, "disagree": 0}, "on_each_pair's_order": {"agree": 0, "disagree": 0, "too_close_to_tell": 1}}, "PBEsol against r²SCAN": {"on_each_member's_sign": {"agree": 2, "disagree": 0}, "on_each_pair's_order": {"agree": 0, "disagree": 0, "too_close_to_tell": 1}, "mean_difference": -0.12, "mean_absolute_difference_as_percent_of_the_mean_size": 20.0, "mean_absolute_difference_in_changes_between_members_as_percent_of_their_mean_size": null}, "RPBE against r²SCAN": {"on_each_member's_sign": {"agree": 2, "disagree": 0}, "on_each_pair's_order": {"agree": 0, "disagree": 0, "too_close_to_tell": 1}, "mean_difference": 0.03, "mean_absolute_difference_as_percent_of_the_mean_size": 5.0, "mean_absolute_difference_in_changes_between_members_as_percent_of_their_mean_size": null}}}, {"quantity": "activation energy of that mover's dilute flux in the easiest direction less the perfect crystal's, in eV (with the segregation energy counted)", "methods_and_checks": ["r²SCAN forms and saddles in the DFT code, from a learned potential's search, with the other methods as single points on those structures, scaled to their own lattices. They're at 0 K, with one defect in a small periodic cell. Each activation energy counts from the lowest state in its own cell, so an interface that binds the mover can have a higher one than the crystal and still carry more. H, B, C, N and O were made to travel only as interstitials. Guests weren't tried inside the liner or cap. This sort missed its lab check, of activation energies along wires' interfaces. Differences between liners or caps were off by 0.39 eV, or 128% of their measured size. Real liners and caps are often amorphous, and ours are crystals."], "members": [{"member": "coincidence interface of Ru(0001) with Ti-terminated TiN(111)", "r²SCAN": -1.65, "PBEsol": -1.79, "RPBE": -1.55}, {"member": "coincidence interface of Ru(0001) with β-Si3N4(0001)", "r²SCAN": -2.43, "PBEsol": -2.54, "RPBE": -2.28}], "agreement": {"margin": 0.05, "all methods": {"on_each_member's_sign": {"agree": 2, "disagree": 0}, "on_each_pair's_order": {"agree": 1, "disagree": 0}}, "PBEsol against r²SCAN": {"on_each_member's_sign": {"agree": 2, "disagree": 0}, "on_each_pair's_order": {"agree": 1, "disagree": 0}, "mean_difference": -0.125, "mean_absolute_difference_as_percent_of_the_mean_size": 6.1, "mean_absolute_difference_in_changes_between_members_as_percent_of_their_mean_size": 3.8}, "RPBE against r²SCAN": {"on_each_member's_sign": {"agree": 2, "disagree": 0}, "on_each_pair's_order": {"agree": 1, "disagree": 0}, "mean_difference": 0.125, "mean_absolute_difference_as_percent_of_the_mean_size": 6.1, "mean_absolute_difference_in_changes_between_members_as_percent_of_their_mean_size": 6.4}}}]}